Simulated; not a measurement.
{"what": "One H atom of 5 eV hits Si(100)-(2×1), with one Cl on each dimer atom, along the normal, as an ion from a plasma would", "aimed_at": "point 1 of an evenly scattered sequence", "series": "Other records change one of the energy, the projectile, the angle, the aim and the surface.", "method": "Born–Oppenheimer dynamics on r²SCAN forces from plane-wave PAW DFT in VASP, at a cutoff of 400 eV, with the PAW files Si_GW, H_GW and Cl_h, the Γ point, Gaussian smearing of 0.08 eV and no dipole correction. Our script moved the atoms by velocity Verlet, with a varying time step. The slab was relaxed in r²SCAN, to forces of 0.03 eV/Å, and starts at rest, with no thermal or zero-point motion. The H arrives as a neutral atom with 5 eV far from the surface, and stands for an ion that has been neutralised on its way in. It starts spin-polarised, and the total spin is free to change. The atoms at the slab's back are on weak springs, with friction and a mass of at least 16 daltons, so that they take up the shock as a deep solid would. Atoms over 6.1 Å to the side of the first contact have a weaker friction, which takes up what would have spread sideways, unless the projectile has touched them or they're off their sites. Spin-polarised states are tried as atoms come loose. They're also tried every 70 steps while a bond is broken. If a trial's state is lower, and the atom or group that gains the moment is loose, that gets the difference back as motion, having been pulled back by too high a state. Otherwise the difference is lost. Whatever comes clear of the slab is taken out of the cell, and its energy is corrected for the rest of its way by calculating it and the slab apart. The run ends 60 fs after the last atom had 1 eV or was on its way out, or at a limit of time or steps. It goes on for up to 510 fs after the hardest collision while a halogen, or a projectile heavier than He, is driven in and most of the energy is potential, since it may then rebound. If a bond has changed, an atom other than H is over 2 Å from its place, or the slab has gained or lost an atom, it's then relaxed with its back held, which is a sudden quench.", "surface": "The slab was cut from the bulk crystal, with 7 atomic layers and an H-capped back. The lowest 2 layers and their H are held. For this impact it was repeated sideways, to 2 times the area and thickened by 2.7 Å of its crystal. The cell is Si₁₄₄Cl₁₆H₃₂, over 236 Å², and 13.6 Å thick. Here only 64 atoms count as its back, and the rest are free.", "known_errors": "This is one trajectory, and no yield or mean. The first collision changes smoothly with the aim and the energy, but what leaves and what damage stays can change wholly with a shift of a few tenths of an Å, as a real surface's vibrations would bring. The surface is undamaged, where one under a plasma is soon disordered. The electrons stay in their ground state, so an ion's neutralisation energy and any heating of the electrons are left out. Along the part of its path that lies no more than 1 Å outside the slab, Lindhard and Scharff's formula puts the projectile's loss to them at 0.9 eV (17% of its energy), which is only a rough guide for so slow an atom. The usual cells' sizes and frictions were tested with the learned potential NEP89 and a ZBL repulsion, on 780 impacts of Ar at 25 to 75 eV on 13 surfaces, against cells of about 800 to 1,500 atoms, which for the amorphous ones were wider but no deeper. The projectile's fate was the same in 97%, and the energy that it kept differed by a mean 0.4% of the impact's. Where either cell lost an atom off its top, both lost as many in about 70%. The counts of broken bonds differed by 28% of their mean. This sort of impact hasn't been checked against measurements.", "depths": "Depths count down from the host's top, which is the highest atom of its own elements in the slab at rest, outside any loose molecule, and are negative above that. Bonds are judged by distance.", "first_atoms_near_the_line_of_flight_in_r²SCAN": [{"atom": "Si", "depth_Å": 1.21, "off_the_line_by_Å": 1.91, "bonded_to": "4 Si", "its_shortest_bond_Å": 2.35}, {"atom": "Si", "depth_Å": 2.45, "off_the_line_by_Å": 0.14, "bonded_to": "4 Si", "its_shortest_bond_Å": 2.37}, {"atom": "Si", "depth_Å": 3.84, "off_the_line_by_Å": 1.84, "bonded_to": "4 Si", "its_shortest_bond_Å": 2.37}, {"atom": "Si", "depth_Å": 6.65, "off_the_line_by_Å": 1.81, "bonded_to": "4 Si", "its_shortest_bond_Å": 2.34}], "outcome_in_r²SCAN": "The H is reflected, and keeps 4.11 eV (82.3% of its energy). Nothing else leaves within 101 fs. No bond is left broken or new.", "the_trajectory_in_r²SCAN": {"fs": 101, "steps": 156, "the_projectile's_greatest_depth_Å": 1.46, "its_closest_approaches_Å": {"Cl": 1.67, "Si": 1.01}, "what_came_clear": [{"what": "H", "through": "the top", "clear_after_fs": 41, "kinetic_energy_far_away_eV": 4.11, "degrees_from_the_normal": 10, "turned_by_degrees": 170, "cost_of_the_rest_of_its_way_when_taken_out_eV": 0.02}], "greatest_kinetic_energy_of_one_of_the_slab's_atoms_eV": {"Si": {"in_the_trajectory": 0.71, "from_a_head-on_collision_of_two_free_atoms": 0.67}, "Cl": {"in_the_trajectory": 0.01, "from_a_head-on_collision_of_two_free_atoms": 0.54}}, "where_the_energy_is_at_the_end_eV": {"the_motion_of_all_that_left": 4.11, "the_motion_of_all_that_stayed": 0.43, "potential_energy": 0.37, "taken_up_by_friction": 0.01, "lost_in_changes_of_electronic_state": 0.0, "lost_by_the_total's_error": 0.06}, "some_steps": {"columns": ["fs", "the projectile's depth, Å", "its kinetic energy, eV", "its nearest atom, Å", "the slab's kinetic energy, eV", "the potential energy, eV"], "rows": [[0.3, -3.45, 5.04, "Cl 3.00", 0.0, -0.04], [2.3, -2.82, 5.01, "Cl 2.74", 0.0, -0.01], [4.4, -2.19, 4.99, "Cl 2.60", 0.0, 0.01], [6.4, -1.56, 5.04, "Cl 2.62", 0.0, -0.04], [8.4, -0.93, 5.14, "Cl 2.79", 0.0, -0.15], [10.4, -0.3, 5.25, "Si 2.45", 0.0, -0.27], [12.4, 0.33, 5.4, "Si 2.12", 0.0, -0.42], [14.3, 0.96, 5.19, "Si 1.50", 0.0, -0.22], [16.7, 1.46, 0.06, "Si 1.01", 0.2, 4.77], [20.1, 0.7, 4.75, "Si 1.80", 0.72, -0.49], [26.5, -1.1, 4.14, "Cl 2.06", 0.53, 0.29], [33.4, -2.92, 3.86, "Cl 1.85", 0.29, 0.79], [40.2, -4.78, 4.13, "Cl 3.22", 0.24, 0.56], [80.5, null, null, null, 0.31, 0.51]]}}, "the_hardest_collision": {"about": "The step with the greatest force on the projectile, before anything had left. Its potential energy counts from the slab at rest and the projectile far away, and is a single point in each method on r²SCAN's structures. ", "fs": 16.7, "depth_Å": 1.46, "nearest_atom": "Si", "distance_Å": 1.01, "r²SCAN_force_eV_per_Å": 26.8, "the_projectile's_kinetic_energy_eV": 0.06, "potential_energy_eV": {"r²SCAN": 4.77, "r²SCAN+rVV10": 4.75, "PBEsol": 4.59, "RPBE": 4.94}, "the_methods'_spread": "0.35 eV, which is 7% of the impact's energy", "potential_energy_in_tests_eV": {"r²SCAN with a cutoff of 600 eV": 4.74}}, "starting_structure": {"about": "36 atoms at and beneath the first contact, relaxed in r²SCAN. All places are in Cartesian Å, with x and y from the aim, and z from the host's top. The line of flight crosses x = y = 0 at z = 3.93.", "cell": [[10.872, 10.872, 0.0], [-10.872, 10.872, 0.0], [0.0, 0.0, 27.6]], "r²SCAN_gap_on_these_k-points_eV": 1.22, "atoms": ["Cl -0.15 2.74 1.94", "Cl -2.87 0.03 1.94", "Cl 2.59 0.01 1.93", "Cl -0.13 -2.71 1.93", "Si -0.64 3.23 0.00", "Si -3.36 0.52 0.00", "Si 4.79 -2.20 0.00", "Si 2.08 -4.92 0.00", "Si 3.08 -0.49 0.00", "Si 0.37 -3.21 0.00", "Si -2.35 4.94 0.00", "Si -5.07 2.23 0.00", "Si -1.56 1.44 -1.21", "Si 1.16 4.16 -1.21", "Si -4.28 -1.28 -1.21", "Si 3.87 -4.00 -1.21", "Si 1.29 -1.41 -1.21", "Si 4.01 1.30 -1.21", "Si -1.43 -4.13 -1.21", "Si -4.15 4.02 -1.21", "Si -0.14 0.01 -2.45", "Si 2.58 2.73 -2.45", "Si -2.86 -2.70 -2.45", "Si 2.58 -2.71 -2.69", "Si -2.85 2.73 -2.69", "Si 5.30 0.01 -2.69", "Si 1.22 1.37 -3.84", "Si -1.49 -1.35 -3.84", "Si 3.94 -1.35 -4.02", "Si 1.23 -4.07 -4.02", "Si -1.49 4.08 -4.02", "Si -4.21 1.37 -4.02", "Si 2.56 0.04 -5.29", "Si -0.16 -2.68 -5.29", "Si -0.10 2.70 -5.29", "Si -2.82 -0.02 -5.29"]}, "run_times": ["r²SCAN relaxation in VASP (192 atoms): 1,309 s on 32 vCPUs (AMD EPYC).", "single points of a free atom or molecule in VASP, in several spin states (r²SCAN), 2 runs (1 atoms): 30 s each on 16 vCPUs (AMD EPYC).", "a leg of a r²SCAN trajectory in VASP, 4 runs (193 atoms): 5,207 to 7,475 s each on 32 vCPUs (AMD EPYC).", "single points in VASP (r²SCAN, r²SCAN+rVV10, PBEsol, RPBE), 2 runs (192 to 193 atoms): 635 to 1,018 s each on 32 vCPUs (AMD EPYC).", "single points of a free atom or molecule in VASP, in several spin states (r²SCAN, r²SCAN+rVV10, PBEsol, RPBE) (1 atoms): 65 s on 16 vCPUs (AMD EPYC).", "r²SCAN single point in VASP, with Bader's charges by critic2 (192 atoms): 836 s on 32 vCPUs (Intel Xeon).", "single point in VASP (r²SCAN), 2 runs (192 to 193 atoms): 288 to 733 s each on 32 vCPUs (AMD EPYC, Intel Xeon)."]}